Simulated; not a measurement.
{"material": "One layer of PtSe₂ on one polar layer of α-In₂Se₃-type In₂Te₃, in both of its polarities", "series": ["One layer of a semiconductor on one of α-In₂Se₃-type In₂Te₃: the semiconductor, and with it the polar layer's strain changes", "One layer of PtSe₂ on one polar layer: the polar layer, and with it that layer's strain changes"], "method": "Plane-wave PAW DFT in VASP, with static nuclei and a dipole correction, for a free-standing stack. It's relaxed in r²SCAN+rVV10 at 400 eV and 6×6 k-points, and again in each of rev-vdW-DF2 and optB86b-vdW, on that method's own lattice. The cell has 2×2 of the semiconductor, on its own lattice, over √3×√3 of the polar layer, which is strained to fit it. Their lattices are 30° apart. HSE06-D3(BJ) gives single points on the r²SCAN+rVV10 structures, at 350 eV and 3×3 k-points. Levels are generalised Kohn–Sham ones, on the mesh and the lines of symmetry, or for HSE06 on its mesh and at the main method's edges and valleys. Spin–orbit coupling is left out unless it's named, and starts with spin were tried in r²SCAN+rVV10. Each layer's type of structure is assumed, and it may never have been made in that form. In each polarity, every registry in which the layers share a threefold axis was roughly relaxed in rev-vdW-DF2, with the semiconductor as it is and turned by 60°, and all methods take the lowest. No lower symmetry was tried. Where the gap is small in rev-vdW-DF2 with spin–orbit coupling, the levels, the step and any moved electrons are from a single point with a smearing of 0.01 eV, in place of 0.05. The FFT grids are set by hand, so that compared runs share them, and VASP warns wherever one is under its accurate size.", "definitions": "The binding energy is against the layers alone on the same lattice, per area of one interface, and a spacing is between the facing planes of atoms. The potential's step is the electrostatic potential in the vacuum above less that below, and so is positive where the dipole points up. An electron's vacuum level is that much higher below than above. The polarisation is the dipole per area, which is ε₀ times the step. The moved electrons are those that cross the middle of a gap as the layers are put together. A layer's edge is its highest filled or lowest empty state that lies mostly on its atoms, and is null if under 70% of that state does, if it may be a nearly free state, if the filled and empty bands cross, or if none was among the calculated bands.", "known_errors": ["These junctions weren't checked against measurements. The polar layer's strain moves its band edges, and a real junction would have a moiré in its place.", "These methods' gaps, HSE06's included, are usually under a free layer's quasiparticle gap, so they can close the gap, and move charge across it, where a real junction wouldn't."], "layers_from_the_bottom": [{"layer": "α-In₂Se₃-type In₂Te₃", "structure": "of α-In₂Se₃'s type", "r²SCAN+rVV10": {"own_lattice_constant_A": 4.324, "strain_percent": -1.54, "size_of_its_own_step_V": 1.026}}, {"layer": "PtSe₂", "structure": "octahedral (T)", "r²SCAN+rVV10": {"own_lattice_constant_A": 3.687, "strain_percent": 0.0, "size_of_its_own_step_V": 0.0}}], "polarities": {"its dipole towards the semiconductor, which lies on its fourfold side": {"spacing_A": {"r²SCAN+rVV10": 3.56}, "potential's_step_V": {"r²SCAN+rVV10": 0.852, "HSE06-D3(BJ)": 0.939}, "electrons_moved_up_to_the_semiconductor_1e12_per_cm2": {"r²SCAN+rVV10": [4.49]}, "gap_eV": {"r²SCAN+rVV10": 0.422, "HSE06": 0.752}, "valence_and_conduction_edges_against_the_vacuum_above_eV": {"r²SCAN+rVV10": [-4.815, -4.392], "HSE06": [-4.902, -4.15]}, "their_places_in_the_common_cell's_folded_zone": {"r²SCAN+rVV10": ["0.40 of the way from Γ to K, with 100% and 0% on the layers from the bottom", "M, with 6% and 94% on the layers from the bottom"], "HSE06": ["0.40 of the way from Γ to K, with 100% and 0% on the layers from the bottom", "M, with 6% and 94% on the layers from the bottom"]}, "alignment": {"r²SCAN+rVV10": "staggered, with the valence edge on the polar layer and the conduction edge on the semiconductor", "HSE06": "staggered, with the valence edge on the polar layer and the conduction edge on the semiconductor"}, "semiconductor's_valence_and_conduction_edges_over_the_polar_layer's_eV": {"r²SCAN+rVV10": [null, -0.504], "HSE06": [null, -0.508]}, "semiconductor's_edges_against_the_vacuum_below_the_polar_layer_eV": {"r²SCAN+rVV10": [null, -5.244], "HSE06": [null, -5.089]}}, "its dipole away from the semiconductor, which lies on its sixfold side": {"spacing_A": {"r²SCAN+rVV10": 3.5}, "potential's_step_V": {"r²SCAN+rVV10": -1.103, "HSE06-D3(BJ)": -1.099}, "electrons_moved_up_to_the_semiconductor_1e12_per_cm2": {"r²SCAN+rVV10": [2.9]}, "gap_eV": {"r²SCAN+rVV10": 0.862, "HSE06": 1.193}, "valence_and_conduction_edges_against_the_vacuum_above_eV": {"r²SCAN+rVV10": [-5.776, -4.913], "HSE06": [-5.92, -4.728]}, "their_places_in_the_common_cell's_folded_zone": {"r²SCAN+rVV10": ["0.40 of the way from Γ to K, with 100% and 0% on the layers from the bottom", "M, with 90% and 10% on the layers from the bottom"], "HSE06": ["0.40 of the way from Γ to K, with 100% and 0% on the layers from the bottom", "M, with 92% and 8% on the layers from the bottom"]}, "alignment": {"r²SCAN+rVV10": "straddling, with the valence edge on the polar layer and the conduction edge on the polar layer", "HSE06": "straddling, with the valence edge on the polar layer and the conduction edge on the polar layer"}, "semiconductor's_valence_and_conduction_edges_over_the_polar_layer's_eV": {"r²SCAN+rVV10": [null, 0.521], "HSE06": [null, 0.55]}, "semiconductor's_edges_against_the_vacuum_below_the_polar_layer_eV": {"r²SCAN+rVV10": [null, -3.289], "HSE06": [null, -3.079]}}}, "changes_as_the_dipole_turns_towards_the_semiconductor": {"energy_meV_per_A2": {"r²SCAN+rVV10": 0.85, "HSE06-D3(BJ)": 1.5}, "methods_agree_on_the_lower_polarity": "yes", "potential's_step_V": {"r²SCAN+rVV10": 1.955, "HSE06-D3(BJ)": 2.038}, "mean_electrostatic_potential_at_the_semiconductor's_atoms_over_the_polar_layer's_V": {"r²SCAN+rVV10": 0.945, "HSE06": 1.001}, "semiconductor's_conduction_edge_over_the_polar_layer's_eV": {"r²SCAN+rVV10": -1.026, "HSE06": -1.057, "methods_agree_on_the_sign": "yes"}}, "r²SCAN+rVV10_structure_with_the_dipole_towards_the_semiconductor": {"cell_A": [[6.3864, -3.6872, 0.0], [6.3864, 3.6872, 0.0], [0.0, 0.0, 28.0]], "fractional_positions": {"Te": "0.6668 0.9998 0.2559; 0.0000 0.0000 0.3746; 0.6638 0.0028 0.5213; 0.9998 0.3334 0.2559; 0.3333 0.3333 0.3735; 0.0028 0.3335 0.5213; 0.3334 0.6668 0.2559; 0.6667 0.6667 0.3745; 0.3335 0.6638 0.5213", "In": "0.3333 0.9997 0.3092; 0.0000 0.0000 0.4718; 0.6670 0.3333 0.3092; 0.3333 0.3333 0.4703; 0.9997 0.6670 0.3092; 0.6667 0.6667 0.4717", "Se": "0.8349 0.8316 0.6490; 0.1675 0.1658 0.7437; 0.8316 0.3336 0.6490; 0.1658 0.6667 0.7437; 0.3336 0.8349 0.6490; 0.6667 0.1675 0.7437; 0.3333 0.3333 0.6486; 0.6667 0.6667 0.7436", "Pt": "0.0000 0.0000 0.6963; 0.0002 0.4993 0.6962; 0.5005 0.0002 0.6962; 0.4993 0.5005 0.6962"}}, "run_times": ["r²SCAN+rVV10 relaxation in VASP, 5 runs (3 to 5 atoms): 47 to 259 s each on 8 vCPUs (AMD EPYC).", "rev-vdW-DF2 relaxation in VASP, 3 runs (3 to 5 atoms): 81 to 204 s each on 8 vCPUs (AMD EPYC).", "rev-vdW-DF2 relaxation in VASP, 8 runs (27 atoms): 675 to 1,644 s each on 32 vCPUs (AMD EPYC, Intel Xeon).", "r²SCAN+rVV10 relaxation in VASP, 2 runs (27 atoms): 1,253 to 1,364 s each on 32 vCPUs (AMD EPYC).", "r²SCAN+rVV10 single point and bands in VASP, 2 runs (27 atoms): 1,045 to 1,518 s each on 32 vCPUs (AMD EPYC).", "r²SCAN+rVV10 single points in VASP (12 atoms): 388 s on 16 vCPUs (AMD EPYC).", "rev-vdW-DF2 single point and bands in VASP, 2 runs (27 atoms): 372 to 1,855 s each on 32 vCPUs (AMD EPYC).", "rev-vdW-DF2 single point and bands with spin–orbit coupling in VASP, 3 runs (27 atoms): 2,633 to 9,721 s each on 32 vCPUs (AMD EPYC, Intel Xeon).", "rev-vdW-DF2 single points in VASP (12 atoms): 238 s on 8 vCPUs (AMD EPYC).", "optB86b-vdW relaxation in VASP, 3 runs (3 to 5 atoms): 74 to 114 s each on 8 vCPUs (AMD EPYC, Intel Xeon).", "optB86b-vdW relaxation in VASP, 2 runs (27 atoms): 1,001 to 1,160 s each on 32 vCPUs (AMD EPYC, Intel Xeon).", "optB86b-vdW single point and bands in VASP, 2 runs (27 atoms): 605 to 1,430 s each on 32 vCPUs (AMD EPYC, Intel Xeon).", "optB86b-vdW single points in VASP (12 atoms): 355 s on 8 vCPUs (AMD EPYC).", "r²SCAN+rVV10 single points with spin in VASP, 2 runs (27 atoms): 2,289 to 4,676 s each on 32 vCPUs (AMD EPYC, Intel Xeon).", "r²SCAN+rVV10 single points of the layers, together and alone, in VASP, 2 runs (27 atoms): 549 to 578 s each on 32 vCPUs (AMD EPYC).", "HSE06-D3(BJ) single point in VASP, 2 runs (27 atoms): 1,459 to 1,645 s each on 32 vCPUs (AMD EPYC)."]}